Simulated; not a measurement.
{"formula": "CaB2Se6", "space_group": "Cmce", "property": "Bader charges", "method": {"name": "r²SCAN+rVV10, with Bader's analysis of the density", "program": "our DFT code", "known_error": "In our tests on over 100 crystals, our DFT code's and VASP's mean charges of an element differed by 0.01 e in the median, and by about 0.3 e at most, in perchlorates, where our DFT code's match a calculation with all the electrons."}, "notes": ["Sites are numbered by element in the order of the structure's list, and are given only where an element's atoms differ by 0.05 e or more.", "A Bader charge is not an oxidation state: in a salt it's usually smaller, and in an alloy it also counts how the atoms share the space.", "Our own script averages the atoms' charges, and gives any maximum of the density on a bond between two like atoms of a non-metal or metalloid to those atoms.", "The remaining notes are on the crystal's structure and ground state.", "The gap in r²SCAN+rVV10 is typically 20 to 30% too narrow, by our tests."], "values": {"mean_charges_e": {"Ca": 1.55, "B": 0.88, "Se": -0.55}, "charges_of_unlike_sites_e": {"Se1": -0.77, "Se2": -0.44}, "mean_basin_volumes_Å3": {"Ca": 15.5, "B": 6.3, "Se": 30.5}}, "structure": {"cell": {"a": 12.741, "b": 6.591, "c": 10.043}, "sites": [["Ca", "4a", 0, 0, 0], ["B", "8d", 0.3949, 0, 0], ["Se", "8f", 0, 0.0974, 0.3536], ["Se", "16g", 0.1886, 0.223, 0.5881]], "relaxed_in": "r²SCAN+rVV10", "starting_structure": "a guess, made by putting other elements into another crystal's structure, and relaxing or resizing it with learned potentials"}, "ground_state": {"method": "r²SCAN+rVV10", "program": "our DFT code", "energy_above_hull_meV_per_atom": 55, "magnetic_order": "none"}, "run_times": {"this_property": ["Our DFT code, r²SCAN+rVV10 single point with Bader charges (18 atoms, 108 k-points): 17 s on 16 vCPUs (AMD EPYC)."]}}